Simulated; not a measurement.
{"property": "local vibrational modes of a defect", "host": "Hf₀.₅Zr₀.₅O₂ in hafnia's polar orthorhombic form, with Hf and Zr in alternate (001) planes", "formula": "HfZrO4", "defect": "N on a site of O paired with a vacancy of O", "symbol": "N_O–v_O", "charge": "+3", "space_group_of_the_host": "Pc", "series": ["Local modes of N on a site of O paired with another defect, in Hf₀.₅Zr₀.₅O₂ in hafnia's polar orthorhombic form, with Hf and Zr in alternate (001) planes", "Local modes of N_O–v_O in Hf₀.₅Zr₀.₅O₂ in hafnia's polar orthorhombic form, with Hf and Zr in alternate (001) planes, by charge", "Local modes of N_O–v_O(+3) across hosts"], "method": "Every value is calculated by DFT, and not measured, in the plane-wave PAW program VASP 6.6.1, and is in the meta-GGA r²SCAN unless it's under another method's name. The cell has 96 sites, on the lattice of r²SCAN in our DFT code, with one mean-value k-point, a cutoff of 500 eV and the PAW files Hf_sv_GW, N_GW_new, O_GW_new and Zr_sv_GW. Its charge has a uniform background, and its forces no correction for that. Each run began with a rough one in PBEsol, from neutral atoms, whose mismatch in charge can set off a BRMIX warning there. The form and spin that it starts from were the lowest at this charge in HSE06, in a search of many sites, shapes and spins in our DFT code, on an earlier build, in which this charge is stable for some Fermi levels. That leaves out states whose carrier spreads into the host's bands. Such a search misses a lower form in about 4% of cases. r²SCAN relaxed that start, and moved the light atom (N#1) by ±0.02 Å along three axes. The other force constants began as the perfect supercell's in r²SCAN, with guessed springs for new bonds. Those that a local mode needs were then calculated, by further moves along it, until at least 95% of it lay along calculated moves. That analysis is by our own code. To compare methods, the screened hybrid HSE06 and the GGAs PBEsol and RPBE were each set to relax the defect in that cell, and to move it there along the highest of those modes, up to three (only the highest of a degenerate set), allowing for a small change in their shape. All keep that one lattice. Each method's own would change its values. There is no dispersion term, spin–orbit coupling, temperature or zero-point expansion of the lattice.", "lab_check": "For modes of heavier atoms, r²SCAN passed a check against 45 measured lines in semiconductors, with none in an oxide. It found no mode for one. Its harmonic values of the rest were 2.0% off on average and 9% at worst, and its changes between defects in one host were 8% off, with the right sign in 269 of the 270 that were over 3%. HSE06 was about 2% off, and PBEsol and RPBE 3 to 4% too low. Over both H and heavier atoms, 45 isotope shifts were 4.6% off. Most of the measured lines were read in abstracts, reviews and tables, and no mode in a gap of the host's bands was among them.", "known_error": "In 95 defects in oxides, nitrides and other crystals with wide gaps, a cell of about twice this size changed local modes by 0.5% on average and 2.6% at most, but for one that relaxed otherwise. A 2×2×2 k-mesh changed those of about 120 defects by 0.2% on average and 3% at most. Harder PAW files at 950 eV changed 115 defects' modes by 0.5% on average and 7% at most. Moving every atom changed three defects' by at most 0.2%. A mode near a band's edge can count as local in one cell and not in another, and one can be missed if it's weakly localised, above all in a gap, or if it lies mostly on a displaced neighbour. Under 1,000 cm⁻¹ HSE06's values, which come from its forces, are now and then rough. ", "definitions": "A local mode here lies outside the perfect crystal's phonon bands (over 1% above their top, or in a gap and 2.5% clear of them), and has at least 30% of its kinetic energy on the light atoms and their neighbours. The defect's other atoms may have modes of their own, which are given apart, and only where they were calculated and lie over 2% above the bands. The point group is that of the atoms within about 3 Å of the defect, to 0.05 Å. Modes that it makes degenerate are given as one, at their mean, since the cell's shape and its k-points can split them, and can lower the point group too. Wavenumbers are harmonic unless they're called anharmonic, and are for each element's commonest isotope. Whether a mode shows in infrared absorption or Raman scattering isn't calculated. A light atom's force constants and own wavenumbers are with every other atom held, along its three principal axes, and aren't lines of a spectrum. Its quartiles are those of the wavenumbers among which its kinetic energy along that axis is shared once all atoms move. Inside the host's bands these are rough, since they rest mostly on the perfect crystal's force constants, and are no sharp lines. A small v is a vacancy.", "structure_in_r²SCAN": {"shape": "One N lies between the sites, with 1 O at 1.51 Å, 2 Hf at 2.17 to 2.34 Å and 1 Zr at 2.19 Å. A 3-fold site of O is empty, 1.50 Å from the N. A 3-fold site of O is empty, 1.80 Å from the N. The two empty sites are 2.97 Å apart.", "point_group": "C1", "atoms_Å": {"N#1": "0.000 0.000 0.000", "O#2": "-1.208 0.030 0.912", "Hf#3": "0.794 1.847 -0.821", "Zr#4": "0.424 -1.237 1.754", "Hf#5": "-1.911 -1.125 -0.756"}, "largest_force_left_eV/Å": 0.005}, "electrons_in_r²SCAN": {"net_spin_μB": 0, "least_gap_within_one_spin_at_the_k_point_eV": 4.06, "energies_of_other_net_spins_above_it_unrelaxed_eV": {"2 μB": 3.83}}, "top_of_the_host's_phonon_bands_in_r²SCAN": "784 cm⁻¹, from the force constants of a perfect cell of 144 sites. Those lack the long-range field of the longest longitudinal optical waves, which may lie higher, or in a gap. Without that field a gap among the optical bands can also close, and a mode in it then isn't listed.", "local_modes": [{"r²SCAN_wavenumber_cm⁻¹": 830, "degeneracy": 1, "lies": "6% above the host's phonon bands, but so near them that the longest longitudinal optical waves, which the cell lacks, may reach it", "motion": "It mainly stretches O#2–N#1.", "shares_of_its_kinetic_energy": {"N#1": 0.52, "O#2": 0.39}, "moves_for_a_longest_of_1": {"N#1": "0.68 0.40 -0.62", "O#2": "-0.62 0.21 0.48"}, "changes_of_bonds_with_those_moves": {"N#1–O#2": 1.69, "N#1–Hf#3": -0.84, "N#1–Zr#4": 0.61, "N#1–Hf#5": 0.55}, "isotopes_in_r²SCAN": [{"change": "¹⁵N in place of ¹⁴N at N#1", "wavenumber_cm⁻¹": 816, "shift_cm⁻¹": -14.1}, {"change": "¹⁸O in place of ¹⁶O at O#2", "wavenumber_cm⁻¹": 813, "shift_cm⁻¹": -17.1}], "by_method_cm⁻¹": {"r²SCAN": 830, "HSE06": 891, "PBEsol": 841, "RPBE": 815, "r²SCAN with harder PAW files at 950 eV": 831}, "methods'_range_as_%_of_their_mean": 9.0}], "light_atoms_in_r²SCAN": [{"atom": "N#1", "neighbours_Å": {"O#2": 1.514, "Hf#3": 2.171, "Zr#4": 2.187, "Hf#5": 2.343}, "principal_axes": [{"axis": "-0.51 -0.63 0.58", "force_constant_eV/Å²": 25.4, "own_wavenumber_cm⁻¹": 703, "quartiles_cm⁻¹": [610, 730, 830]}, {"axis": "-0.72 0.69 0.12", "force_constant_eV/Å²": 13.2, "own_wavenumber_cm⁻¹": 506, "quartiles_cm⁻¹": [310, 480, 610]}, {"axis": "0.47 0.36 0.80", "force_constant_eV/Å²": 6.65, "own_wavenumber_cm⁻¹": 359, "quartiles_cm⁻¹": [310, 350, 400]}]}], "bonds_by_method_Å": {"N#1–O#2": {"r²SCAN": 1.514, "HSE06": 1.484, "PBEsol": 1.494, "RPBE": 1.521, "r²SCAN with harder PAW files at 950 eV": 1.512}}, "host_crystal": {"primitive_cell_Å": ["0.0000 5.0511 0.0000", "-0.0077 0.0000 5.0781", "5.2654 0.0000 -0.0080"], "supercell_matrices": {"96 sites": [[0, 0, 2], [1, 2, 0], [-2, 0, 1]]}}, "run_times": ["r²SCAN relaxation, force constants and local modes, in VASP, in the small cell (95 atoms): 2,517 s on 16 vCPUs (AMD EPYC).", "HSE06 relaxation and displacements, in VASP, in the small cell (95 atoms): 7,104 s on 32 vCPUs (AMD EPYC).", "PBEsol relaxation and displacements, in VASP, in the small cell (95 atoms): 1,046 s on 16 vCPUs (AMD EPYC).", "RPBE relaxation and displacements, in VASP, in the small cell (95 atoms): 1,154 s on 16 vCPUs (Intel Xeon).", "r²SCAN relaxation and displacements, in VASP, in the small cell, with harder PAW files at 950 eV (95 atoms): 4,837 s on 16 vCPUs (AMD EPYC).", "r²SCAN single point at another spin, in VASP, in the small cell (95 atoms): 309 s on 16 vCPUs (AMD EPYC)."]}